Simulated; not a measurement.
{"formula": "Rb3NbPo2Se2", "space_group": "Fmm2", "property": "band gap", "method": {"name": "HSE06, without phonons or spin–orbit coupling, but for the values that name the coupling", "program": "dft", "known_error": "We have no test against measurement on compounds of Po or At, and in our tests on 56 of Tl, Pb or Bi, HSE06 without spin–orbit coupling missed the measured gap by 0.5 eV on average, and was usually too wide."}, "notes": ["The change that spin–orbit coupling makes to the gap is from HSE06 made self-consistent with it.", "In our tests on 16 gaps under 4 eV, HSE06 with the coupling was 0.2 eV narrower than measured on average, and it can be 1 eV narrower in an ionic crystal.", "Coordinates of k are in the reciprocal axes of the conventional cell.", "The remaining notes are on the crystal's structure and ground state.", "Nearly all the compounds of Po from which the hull is built are copies of like elements' compounds, so a missing competing phase is likelier than usual."], "values": {"band_gap_eV": 1.83, "gap_type": "direct", "valence_top_at": "zone-boundary point k = (0, 0, 1)", "conduction_bottom_at": "zone-boundary point k = (0, 0, 1)", "least_direct_gap_eV": 1.83, "band_gap_with_spin_orbit_eV": 1.47, "least_direct_gap_with_spin_orbit_eV": 1.47}, "structure": {"cell": {"a": 11.376, "b": 12.761, "c": 8.859}, "sites": [["Rb", "4a", 0, 0, 0], ["Rb", "8b", 0.25, 0.25, 0.0956], ["Nb", "4a", 0, 0, 0.5211], ["Po", "8c", 0, 0.1781, 0.3478], ["Se", "8d", 0.1704, 0, 0.6772]], "relaxed_in": "r²SCAN+rVV10", "starting_structure": "a guess, made by putting other elements into another crystal's structure, with its cell estimated from like compounds, by learned potentials and a fit to DFT's volumes"}, "ground_state": {"method": "r²SCAN+rVV10", "program": "dft", "energy_above_hull_meV_per_atom": 59, "band_gap_eV": 1.42, "band_gap_with_spin_orbit_eV": 1.1, "magnetic_order": "none"}, "run_times": {"this_property": ["HSE06 single point (8 atoms, 4×4×4 k-mesh): 58 s on 16 vCPUs (Intel Xeon).", "HSE06 single point with band energies (8 atoms, 16 k-points, bands at 2 k-points): 33 s on 16 vCPUs (Intel Xeon).", "HSE06+SOC single point with band energies (8 atoms, 16 k-points, bands at 2 k-points): 7.8 min on 16 vCPUs (Intel Xeon).", "Together these used 2.5 vCPU-hours."]}}